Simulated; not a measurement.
{"material": "P-62m Pd₂Si(10-10) on C2/c LuNbO₄(110)", "family": "metals on semiconductors and insulators", "design": {"substrate": "LuNbO4", "film": "Pd2Si", "fit": 1}, "method": "One abrupt interface between two stoichiometric slabs in vacuum, at 0 K, with the film strained to the substrate. Indices are on the axes of each space group's standard setting. Each crystal was relaxed beforehand in r²SCAN+rVV10 in VASP. The learned potential PET-MAD ranked its faces and endings, and with D3 chose the arrangement, and but for magnetic metals and some other magnets set the film's thinning and inner displacements and each slab's far face, which DFT holds as they are. r²SCAN+rVV10 in our DFT code (PAW, 480 eV, dipole correction) relaxed up to 6 Å on each side of the interface, and the same atoms of each slab alone, for up to three pairs of endings. The values are those of the pair with the highest work of separation less the cost of its two cuts, which is the potential's less what the bare slabs gain in DFT. Band edges are those of the unstrained bulk crystals in HSE06, plus any spin–orbit shift from r²SCAN in VASP, lined up by the atoms' potentials in each slab's middle, and followed to the interface along any field there.", "check_against_measurements": {"summary": "The barriers were compared with published measurements on 249 pairs, whatever face was measured and with a pair's two barriers related by its measured gap, and were 0.45 eV off for electrons and 0.53 for holes (root mean square), with the largest misses on wide gaps. Their differences between two substrates under one metal beat predicting none, though for electrons only narrowly without the gaps of over 5 eV, but those between two metals on one substrate didn't: they were 0.44 eV off against 0.38, though 70% of those measured at 0.2 eV or more had the right sign. The works were compared with those of 62 pairs, mostly from liquid drops on ceramics or glass and then raised by 28% (the median by which the solid metals' calculated surface energies exceed their liquids' measured surface tensions), and were 0.76 J/m² too high on average, most of all on nitrides, SiC and diamond, and their differences were worse than predicting none (1.04 against 0.54 J/m²). The dipole is unchecked. Where two metals' barriers were calculated to differ by 0.65 eV or more, the measured difference was typically a third of that, so a ranking of metals is the calculation's, and may not hold in real contacts. The 25 electron barriers that were calculated at 0.6 eV or less, with 1.5 eV or more for holes, were 0.5 eV too low on average. About a fifth of the library was added after this comparison: most of its magnets, ordered alloys and semimetals, every crystal of over 24 atoms, and those with Pr, Nd or a noble gas. Eleven electron barriers with those metals, seven of them Cr's, were then 0.77 eV off, or 0.43 without Cr on BN, which was 2.2 eV too low. Three more were stopped unfinished.", "properties": {"electron barrier": {"bar": "missed, with an error in a change of substrate of 0.63 eV, against a bar of 0.40 and 1.31 for predicting no change", "least_change_taken_as_resolved": "0.65 eV"}, "hole barrier": {"bar": "missed, with an error in a change of substrate of 0.80 eV, against a bar of 0.40 and 1.71 for predicting no change", "least_change_taken_as_resolved": "0.8 eV"}}, "failed": {"a barrier's change between two metals on one substrate": "an error of 0.44 eV, against a bar of 0.40 and 0.38 for predicting no change", "work of separation": "an error in a change of 1.04 J/m², against a bar of 0.45 and 0.54 for predicting no change"}}, "known_limit": "Against measurements of liquid metals on crystals with a gap, this method's works of separation did worse than predicting no change. They are those of ideal, clean faces, and can be many times the measured ones, above all on diamond, SiC and nitrides. Where our DFT code holds a lanthanide's 4f shell in the core, it uses pslibrary's PAW files with an added f projector. That projector was set by agreement with VASP, so a repeat in VASP isn't wholly independent.", "warnings": ["The 4f electrons of Lu are held in the core, as for a trivalent atom, by pslibrary's PAW files with an added f projector that was set by agreement with VASP.", "Nothing tests how far the two crystals would react in time, or whether this interface could be grown. Other faces, endings or oxygen contents can give very different values."], "substrate": {"formula": "LuNbO4", "space_group": "C2/c", "lattice_lengths_A": [6.954, 10.71, 5.019], "face": "(110)", "cells_in_the_ending": 1, "outer_planes_before_relaxing": "LuO, O₂ at 0.6 Å, Nb at 1.3 Å, O at 1.6 Å", "on_the_relaxed_bare_face": "each element's outermost atom lies at a depth of 0.0 Å for O, 0.5 Å for Lu and 1.3 Å for Nb", "hse06_gap_eV": 5.2, "r2scan_rvv10_gap_without_spin_orbit_coupling_eV": 4.1, "spin_orbit_coupling_included": true, "bare_ionisation_energy_eV": 6.51, "bare_electron_affinity_eV": 1.31}, "film": {"formula": "Pd2Si", "space_group": "P-62m", "lattice_lengths_A": [6.466, 6.466, 3.492], "face": "(10-10)", "cells_in_the_ending": 1, "outer_planes_before_relaxing": "Pd, Si at 0.3 Å, Pd at 0.7 Å, Pd₂Si at 2.2 Å", "on_the_relaxed_bare_face": "each element's outermost atom lies at a depth of 0.0 Å for Pd and 0.3 Å for Si", "note": "The lattice lengths are the unstrained crystal's, and the bare levels the strained film's.", "bare_work_function_eV": 4.77}, "fit": "4 cells of Pd₂Si(10-10) on 3 of LuNbO₄(110), with [1-210] along [1-12], in 89.5 Å² and 252 atoms; the film is strained by +1.3% and −2.2% in the plane and +0.8% along its normal", "values": {"electron_barrier_eV": 1.89, "hole_barrier_eV": 3.31, "work_of_separation_J_per_m2": 1.04, "shortest_distance_across_A": 1.71, "interface_dipole_eV": 1.57}, "standard_errors": {}, "definitions": {"electron_barrier_eV": "The substrate's conduction edge less the Fermi level.", "hole_barrier_eV": "The Fermi level less the substrate's valence edge.", "work_of_separation_J_per_m2": "The energy to part the interface into two relaxed slabs, with the film still strained.", "shortest_distance_across_A": "The shortest distance between an atom of the substrate and one of the film.", "interface_dipole_eV": "How far joining raises the film's levels against the substrate's, from where a common vacuum level puts them."}, "search": ["the learned potential PET-MAD, with D3's dispersion, relaxed 48 placings of 3 pairs of endings, and has a work of separation of 1.20 J/m² for this one", "LuNbO₄ ends, before relaxing and in one cell of its face, in LuO, O₂ at 0.6 Å, Nb at 1.3 Å, O at 1.6 Å", "Pd₂Si ends, before relaxing and in one cell of its face, in Pd, Si at 0.3 Å, Pd at 0.7 Å, Pd₂Si at 2.2 Å"], "other_endings": ["in the same DFT with Pd₂Si ending in Pd, Si at 0.4 Å, Pd at 0.7 Å, Pd at 1.9 Å, which ranks 0.04 J/m² behind: electron barrier 1.86 eV, hole barrier 3.35 eV, dipole +1.57 eV and work of separation 1.14 J/m², with a bare work function of 4.74 eV for Pd₂Si and Si–O nearest across (its joined cell's furthest atom, of Pd, moved 0.88 Å)", "in the same DFT with Pd₂Si ending in Pd₂Si, Pd at 1.5 Å, Si at 1.9 Å, Pd at 2.2 Å, which ranks 0.12 J/m² behind: electron barrier 1.89 eV, hole barrier 3.31 eV, dipole +1.54 eV and work of separation 1.06 J/m², with a bare work function of 4.74 eV for Pd₂Si and Si–O nearest across (its joined cell's furthest atom, of O, moved 0.52 Å)"], "bonding": "shortest distance across 1.71 Å (Si–O, the film's atom first); contacts within 1.17 times their covalent radii and 0.7 Å of both atoms' shortest: Si–O 1.1 per nm² at 1.71 Å, Pd–O 1.1 per nm² at 2.16 Å, Pd–Lu 4.5 per nm² at 2.74–3.48 Å, Si–Lu 1.1 per nm² at 2.85 Å", "structure": {"cell_A": [[2.682, 5.942, 0.0], [-12.374, 5.942, 0.0], [0.0, 0.0, 50.4]], "symbols": "O Lu O O Nb O O Nb O O Lu O O Lu O O Nb O O Nb O O Lu O O Lu O O Nb O O Nb O O Lu O O Lu O O Nb O O Nb O O Lu O O Lu O O Nb O O Nb O O Lu O O Lu O O Nb O O Nb O O Lu O O Lu O O Nb O O Nb O O Lu O O Lu O O Nb O O Nb O O Lu O O Lu O O Nb O O Nb O O Lu O O Lu O O Nb O O Nb O O Lu O O Lu O O Nb O O Nb O O Lu O O Lu O O Nb O O Nb O O Lu O Pd Si Pd Pd Pd Si Pd Si Pd Pd Si Pd Pd Pd Si Pd Si Pd Pd Si Pd Pd Pd Si Pd Si Pd Pd Si Pd Pd Pd Si Pd Si Pd Pd Si Pd Pd Pd Si Pd Si Pd Pd Si Pd Pd Pd Si Pd Si Pd Pd Si Pd Pd Pd Si Pd Si Pd Pd Si Pd Pd Pd Si Pd Si Pd Pd Si Pd Pd Pd Si Pd Si Pd Pd Si Pd Pd Pd Si Pd Si Pd Pd Si Pd Pd Pd Si Pd Si Pd Pd Si Pd Pd Pd Si Pd Si Pd", "substrate_atoms": 144, "positions_from_the_learned_potential_A": [[-3.5, 5.85, 7.64], [-7.23, 10.16, 8.17], [-6.37, 8.13, 8.26], [-3.79, 8.66, 8.57], [-7.58, 6.8, 8.9], [-11.25, 5.49, 9.26], [-8.86, 4.27, 9.93], [-4.97, 8.75, 10.06], [-3.69, 6.93, 10.5], [-6.16, 7.55, 10.95], [-10.26, 5.48, 11.34], [-6.51, 3.54, 11.33], [-6.47, 9.85, 12.54], [-7.72, 7.94, 12.52], [-11.79, 5.83, 12.96], [-4.26, 6.45, 13.25], [-7.92, 4.52, 13.76], [-4.02, 9.09, 14.06], [-6.62, 8.02, 14.48], [-5.41, 6.64, 14.78], [-9.06, 4.71, 15.28], [-8.89, 11.27, 15.58], [-7.92, 9.17, 15.99], [-4.2, 7.26, 16.04], [-6.79, 7.61, 17.14], [-8.09, 5.7, 17.18], [-7.12, 3.6, 17.6], [-6.94, 10.16, 17.89], [-5.58, 8.23, 18.4], [-4.37, 6.86, 18.7], [-11.98, 5.78, 19.12], [-8.09, 10.35, 19.42], [-6.73, 8.42, 19.93], [-4.22, 9.04, 20.24], [-3.27, 6.94, 20.65], [-9.56, 5.03, 20.67], [-7.16, 5.36, 21.81], [-5.75, 9.4, 21.86], [-4.77, 7.33, 22.32], [-7.29, 7.91, 22.58], [-6.02, 6.08, 23.08], [-7.12, 10.58, 23.3], [-4.72, 9.41, 23.96], [-3.42, 8.06, 24.22], [-7.2, 6.22, 24.53], [-4.59, 6.76, 25.0], [-8.71, 4.74, 25.17], [-7.4, 8.91, 25.36], [-8.52, 5.85, 7.64], [0.13, 4.22, 8.17], [0.98, 2.19, 8.26], [-8.81, 8.66, 8.57], [-0.23, 0.86, 8.9], [-1.22, 5.49, 9.26], [1.18, 4.27, 9.93], [-9.99, 8.75, 10.06], [-8.71, 6.93, 10.5], [-11.18, 7.55, 10.95], [-0.22, 5.48, 11.34], [-8.85, 9.49, 11.33], [0.88, 3.91, 12.54], [-0.37, 1.99, 12.52], [-1.75, 5.83, 12.96], [-9.28, 6.45, 13.25], [-10.25, 10.46, 13.76], [-9.04, 9.09, 14.06], [0.74, 2.07, 14.48], [-10.43, 6.64, 14.78], [0.97, 4.71, 15.28], [-1.54, 5.33, 15.58], [-0.56, 3.23, 15.99], [-9.22, 7.26, 16.04], [0.56, 1.67, 17.14], [1.95, 5.7, 17.18], [-9.45, 9.54, 17.6], [0.41, 4.22, 17.89], [-10.6, 8.23, 18.4], [-9.39, 6.86, 18.7], [-1.95, 5.78, 19.12], [-0.74, 4.41, 19.42], [0.63, 2.48, 19.93], [-9.24, 9.05, 20.23], [-8.28, 6.94, 20.63], [0.47, 5.04, 20.68], [-9.49, 11.32, 21.85], [-10.78, 9.42, 21.84], [-9.8, 7.34, 22.27], [0.07, 1.99, 22.61], [-10.98, 6.08, 23.1], [0.17, 4.58, 23.34], [-9.77, 9.41, 23.91], [-8.47, 8.03, 24.13], [0.14, 0.33, 24.54], [-9.65, 6.74, 24.86], [1.38, 4.8, 25.1], [-0.33, 2.95, 25.66], [1.52, 5.85, 7.64], [-4.89, 4.22, 8.17], [-4.04, 2.19, 8.26], [-1.45, 2.72, 8.57], [-2.56, 6.8, 8.9], [-6.24, 5.49, 9.26], [-3.84, 4.27, 9.93], [-2.64, 2.81, 10.06], [-1.35, 0.99, 10.5], [-1.14, 7.55, 10.95], [-5.24, 5.48, 11.34], [-1.49, 3.54, 11.33], [-4.14, 3.91, 12.54], [-2.7, 7.94, 12.52], [-6.77, 5.83, 12.96], [0.76, 6.45, 13.25], [-2.9, 4.52, 13.76], [-1.69, 3.15, 14.06], [-4.28, 2.07, 14.48], [-0.39, 6.64, 14.78], [-4.05, 4.71, 15.28], [-6.56, 5.33, 15.58], [-5.58, 3.23, 15.99], [-1.86, 1.32, 16.04], [-1.77, 7.61, 17.14], [-3.07, 5.7, 17.18], [-2.1, 3.6, 17.6], [-4.61, 4.22, 17.89], [-3.25, 2.29, 18.4], [0.65, 6.86, 18.7], [-6.97, 5.78, 19.12], [-5.75, 4.41, 19.42], [-4.39, 2.48, 19.93], [-1.88, 3.1, 20.23], [-0.91, 0.99, 20.63], [-4.54, 5.04, 20.66], [-2.15, 5.37, 21.83], [-3.44, 3.47, 21.82], [-2.4, 1.37, 22.33], [-2.24, 7.91, 22.65], [-0.99, 6.05, 23.1], [-4.83, 4.64, 23.28], [-2.41, 3.47, 23.87], [-1.17, 2.07, 24.09], [-2.16, 6.17, 24.57], [0.37, 6.76, 24.88], [-3.72, 4.71, 25.07], [-5.06, 2.95, 25.51], [-10.45, 9.91, 42.76], [-0.32, 3.22, 42.48], [-1.3, 1.02, 42.29], [-11.42, 7.79, 40.76], [0.35, 4.69, 40.61], [-9.77, 11.44, 40.8], [-1.27, 1.09, 39.24], [-0.28, 3.24, 38.82], [-10.28, 10.31, 38.45], [-11.65, 7.29, 37.31], [1.05, 6.23, 36.98], [0.07, 4.05, 36.6], [-10.06, 10.8, 35.1], [-1.0, 1.68, 35.1], [-11.12, 8.46, 35.1], [0.07, 4.05, 33.6], [1.05, 6.23, 33.22], [-11.65, 7.29, 32.88], [-10.32, 10.31, 31.72], [-0.33, 3.26, 31.35], [-1.34, 1.12, 30.93], [-11.48, 7.81, 29.41], [0.26, 4.7, 29.57], [-9.8, 11.43, 29.48], [-1.21, 0.81, 27.79], [-0.25, 3.15, 27.34], [-10.39, 9.85, 27.63], [-1.17, 5.45, 42.76], [-3.41, 4.71, 42.48], [-4.39, 2.51, 42.29], [-2.13, 3.34, 40.76], [-2.74, 6.18, 40.61], [-0.49, 6.99, 40.8], [-4.36, 2.57, 39.24], [-3.38, 4.73, 38.82], [-1.0, 5.86, 38.45], [-2.37, 2.84, 37.31], [-2.04, 7.72, 36.98], [-3.03, 5.54, 36.6], [-0.78, 6.34, 35.1], [-4.1, 3.17, 35.1], [-1.84, 4.01, 35.1], [-3.03, 5.54, 33.6], [-2.04, 7.72, 33.22], [-2.37, 2.84, 32.88], [-1.02, 5.85, 31.75], [-3.36, 4.72, 31.37], [-4.27, 2.57, 30.87], [-2.02, 3.21, 29.08], [-2.71, 6.19, 29.59], [-0.46, 6.99, 29.21], [-4.47, 2.52, 27.76], [-3.4, 4.73, 27.87], [-1.18, 5.48, 27.34], [-4.27, 6.94, 42.76], [-6.51, 6.19, 42.48], [-7.48, 3.99, 42.29], [-5.23, 4.82, 40.76], [-5.84, 7.66, 40.61], [-3.58, 8.47, 40.8], [-7.46, 4.06, 39.24], [-6.47, 6.21, 38.82], [-4.09, 7.34, 38.45], [-5.46, 4.32, 37.31], [-5.14, 9.2, 36.98], [-6.12, 7.02, 36.6], [-3.88, 7.83, 35.1], [-7.19, 4.66, 35.1], [-4.93, 5.49, 35.1], [-6.12, 7.02, 33.6], [-5.14, 9.2, 33.22], [-5.46, 4.32, 32.88], [-4.06, 7.36, 31.74], [-6.46, 6.21, 31.38], [-7.43, 4.04, 30.95], [-5.24, 4.83, 29.46], [-5.84, 7.65, 29.58], [-3.57, 8.46, 29.38], [-7.54, 4.02, 27.91], [-6.58, 6.2, 27.73], [-4.34, 6.92, 27.36], [-7.36, 8.42, 42.76], [-9.6, 7.68, 42.48], [-10.58, 5.48, 42.29], [-8.32, 6.31, 40.76], [-8.93, 9.15, 40.61], [-6.67, 9.96, 40.8], [-10.55, 5.54, 39.24], [-9.56, 7.7, 38.82], [-7.19, 8.83, 38.45], [-8.55, 5.81, 37.31], [-8.23, 10.69, 36.98], [-9.21, 8.51, 36.6], [-6.97, 9.31, 35.1], [-10.29, 6.14, 35.1], [-8.02, 6.98, 35.1], [-9.21, 8.51, 33.6], [-8.23, 10.69, 33.22], [-8.55, 5.81, 32.88], [-7.15, 8.85, 31.8], [-9.61, 7.68, 31.41], [-10.58, 5.55, 30.97], [-8.32, 6.3, 29.51], [-8.88, 9.08, 29.69], [-6.67, 9.95, 29.47], [-10.56, 5.43, 27.95], [-9.6, 7.61, 27.8], [-7.37, 8.47, 27.44]], "relaxed_positions_A": [[-3.5, 5.85, 7.64], [-7.23, 10.16, 8.17], [-6.37, 8.13, 8.26], [-3.79, 8.66, 8.57], [-7.58, 6.8, 8.9], [-11.25, 5.49, 9.26], [-8.86, 4.27, 9.93], [-4.97, 8.75, 10.06], [-3.69, 6.93, 10.5], [-6.16, 7.55, 10.95], [-10.26, 5.48, 11.34], [-6.51, 3.54, 11.33], [-6.47, 9.85, 12.54], [-7.72, 7.94, 12.52], [-11.79, 5.83, 12.96], [-4.26, 6.45, 13.25], [-7.92, 4.52, 13.76], [-4.02, 9.09, 14.06], [-6.62, 8.02, 14.48], [-5.41, 6.64, 14.78], [-9.06, 4.71, 15.28], [-8.89, 11.27, 15.58], [-7.92, 9.17, 15.99], [-4.2, 7.26, 16.04], [-6.79, 7.61, 17.14], [-8.09, 5.7, 17.18], [-7.12, 3.6, 17.6], [-6.94, 10.16, 17.89], [-5.58, 8.23, 18.4], [-4.37, 6.86, 18.7], [-11.98, 5.78, 19.12], [-8.09, 10.35, 19.42], [-6.73, 8.42, 19.93], [-4.21, 9.03, 20.22], [-3.26, 6.93, 20.64], [-9.55, 5.03, 20.65], [-7.15, 5.35, 21.77], [-5.75, 9.4, 21.83], [-4.78, 7.33, 22.24], [-7.29, 7.91, 22.53], [-6.0, 6.07, 23.04], [-7.11, 10.56, 23.25], [-4.72, 9.4, 23.9], [-3.4, 8.06, 24.16], [-7.2, 6.21, 24.48], [-4.58, 6.73, 24.9], [-8.7, 4.72, 25.1], [-7.39, 8.91, 25.3], [-8.52, 5.85, 7.64], [0.13, 4.22, 8.17], [0.98, 2.19, 8.26], [-8.81, 8.66, 8.57], [-0.23, 0.86, 8.9], [-1.22, 5.49, 9.26], [1.18, 4.27, 9.93], [-9.99, 8.75, 10.06], [-8.71, 6.93, 10.5], [-11.18, 7.55, 10.95], [-0.22, 5.48, 11.34], [-8.85, 9.49, 11.33], [0.88, 3.91, 12.54], [-0.37, 1.99, 12.52], [-1.75, 5.83, 12.96], [-9.28, 6.45, 13.25], [-10.25, 10.46, 13.76], [-9.04, 9.09, 14.06], [0.74, 2.07, 14.48], [-10.43, 6.64, 14.78], [0.97, 4.71, 15.28], [-1.54, 5.33, 15.58], [-0.56, 3.23, 15.99], [-9.22, 7.26, 16.04], [0.56, 1.67, 17.14], [1.95, 5.7, 17.18], [-9.45, 9.54, 17.6], [0.41, 4.22, 17.89], [-10.6, 8.23, 18.4], [-9.39, 6.86, 18.7], [-1.95, 5.78, 19.12], [-0.74, 4.41, 19.42], [0.63, 2.48, 19.93], [-9.24, 9.04, 20.22], [-8.27, 6.93, 20.62], [0.48, 5.04, 20.67], [-9.49, 11.3, 21.81], [-10.77, 9.41, 21.82], [-9.81, 7.34, 22.21], [0.07, 1.99, 22.55], [-10.97, 6.06, 23.06], [0.19, 4.57, 23.3], [-9.77, 9.4, 23.87], [-8.46, 8.02, 24.09], [0.15, 0.32, 24.48], [-9.64, 6.7, 24.79], [1.38, 4.79, 25.04], [-0.28, 2.97, 25.59], [1.52, 5.85, 7.64], [-4.89, 4.22, 8.17], [-4.04, 2.19, 8.26], [-1.45, 2.72, 8.57], [-2.56, 6.8, 8.9], [-6.24, 5.49, 9.26], [-3.84, 4.27, 9.93], [-2.64, 2.81, 10.06], [-1.35, 0.99, 10.5], [-1.14, 7.55, 10.95], [-5.24, 5.48, 11.34], [-1.49, 3.54, 11.33], [-4.14, 3.91, 12.54], [-2.7, 7.94, 12.52], [-6.77, 5.83, 12.96], [0.76, 6.45, 13.25], [-2.9, 4.52, 13.76], [-1.69, 3.15, 14.06], [-4.28, 2.07, 14.48], [-0.39, 6.64, 14.78], [-4.05, 4.71, 15.28], [-6.56, 5.33, 15.58], [-5.58, 3.23, 15.99], [-1.86, 1.32, 16.04], [-1.77, 7.61, 17.14], [-3.07, 5.7, 17.18], [-2.1, 3.6, 17.6], [-4.61, 4.22, 17.89], [-3.25, 2.29, 18.4], [0.65, 6.86, 18.7], [-6.97, 5.78, 19.12], [-5.75, 4.41, 19.42], [-4.39, 2.48, 19.93], [-1.88, 3.09, 20.22], [-0.9, 0.98, 20.63], [-4.52, 5.03, 20.65], [-2.15, 5.35, 21.78], [-3.43, 3.46, 21.8], [-2.4, 1.38, 22.26], [-2.24, 7.91, 22.58], [-0.97, 6.04, 23.05], [-4.81, 4.62, 23.23], [-2.41, 3.46, 23.84], [-1.15, 2.07, 24.05], [-2.16, 6.16, 24.5], [0.38, 6.74, 24.8], [-3.71, 4.71, 25.02], [-5.03, 2.95, 25.41], [-10.45, 9.95, 42.75], [-0.31, 3.27, 42.47], [-1.29, 1.07, 42.27], [-11.41, 7.84, 40.74], [0.36, 4.74, 40.59], [-9.76, 11.49, 40.78], [-1.27, 1.13, 39.22], [-0.28, 3.29, 38.81], [-10.28, 10.36, 38.43], [-11.64, 7.34, 37.3], [1.05, 6.28, 36.96], [0.07, 4.1, 36.58], [-10.06, 10.84, 35.08], [-1.0, 1.73, 35.08], [-11.11, 8.51, 35.08], [0.07, 4.1, 33.58], [1.05, 6.28, 33.2], [-11.64, 7.34, 32.86], [-10.28, 10.4, 31.73], [-0.31, 3.28, 31.36], [-1.31, 1.16, 30.91], [-11.48, 7.85, 29.33], [0.29, 4.73, 29.61], [-9.79, 11.46, 29.46], [-1.24, 0.85, 27.8], [-0.27, 3.1, 27.29], [-10.45, 9.91, 27.59], [-1.17, 5.5, 42.75], [-3.41, 4.75, 42.47], [-4.38, 2.55, 42.27], [-2.13, 3.38, 40.74], [-2.74, 6.22, 40.59], [-0.48, 7.03, 40.78], [-4.36, 2.62, 39.22], [-3.37, 4.77, 38.81], [-1.0, 5.9, 38.43], [-2.36, 2.88, 37.3], [-2.04, 7.76, 36.96], [-3.02, 5.58, 36.58], [-0.78, 6.39, 35.08], [-4.09, 3.22, 35.08], [-1.83, 4.05, 35.08], [-3.02, 5.58, 33.58], [-2.04, 7.76, 33.2], [-2.36, 2.88, 32.86], [-1.02, 5.96, 31.74], [-3.37, 4.8, 31.36], [-4.27, 2.65, 30.83], [-2.0, 3.24, 29.08], [-2.74, 6.22, 29.55], [-0.48, 7.01, 29.25], [-4.43, 2.53, 27.76], [-3.39, 4.72, 27.86], [-1.14, 5.41, 27.38], [-4.26, 6.98, 42.75], [-6.5, 6.24, 42.47], [-7.48, 4.04, 42.27], [-5.22, 4.87, 40.74], [-5.83, 7.71, 40.59], [-3.57, 8.52, 40.78], [-7.45, 4.1, 39.22], [-6.47, 6.26, 38.81], [-4.09, 7.39, 38.43], [-5.45, 4.37, 37.3], [-5.13, 9.25, 36.96], [-6.12, 7.07, 36.58], [-3.87, 7.87, 35.08], [-7.19, 4.7, 35.08], [-4.92, 5.54, 35.08], [-6.11, 7.07, 33.58], [-5.13, 9.25, 33.2], [-5.45, 4.37, 32.86], [-4.03, 7.46, 31.73], [-6.45, 6.26, 31.37], [-7.43, 4.11, 30.91], [-5.26, 4.88, 29.39], [-5.82, 7.69, 29.56], [-3.57, 8.5, 29.33], [-7.56, 4.06, 27.89], [-6.58, 6.21, 27.69], [-4.34, 6.9, 27.32], [-7.35, 8.47, 42.75], [-9.59, 7.73, 42.47], [-10.57, 5.53, 42.27], [-8.32, 6.35, 40.74], [-8.92, 9.19, 40.59], [-6.67, 10.0, 40.78], [-10.55, 5.59, 39.22], [-9.56, 7.74, 38.81], [-7.18, 8.88, 38.43], [-8.55, 5.85, 37.3], [-8.23, 10.74, 36.96], [-9.21, 8.55, 36.58], [-6.96, 9.36, 35.08], [-10.28, 6.19, 35.08], [-8.02, 7.02, 35.08], [-9.21, 8.55, 33.58], [-8.23, 10.74, 33.2], [-8.55, 5.85, 32.86], [-7.14, 8.93, 31.77], [-9.59, 7.73, 31.39], [-10.55, 5.61, 30.92], [-8.3, 6.36, 29.46], [-8.9, 9.13, 29.65], [-6.68, 9.97, 29.43], [-10.57, 5.48, 27.94], [-9.61, 7.66, 27.77], [-7.38, 8.46, 27.42]], "largest_force_eV_per_A": 0.015}, "run_times": ["structure search with the learned potential PET-MAD and D3 (252 atoms): 486 s on 16 vCPUs (AMD EPYC).", "r²SCAN+rVV10 potentials and edges of a bulk crystal in our DFT code (12 atoms): 8 s on 16 vCPUs (AMD EPYC).", "HSE06 band edges of a bulk crystal in our DFT code (12 atoms): 42 s on 16 vCPUs (AMD EPYC).", "r²SCAN+rVV10 relaxation of a slab in our DFT code, 4 runs (252 atoms): 4,669 to 6,922 s each on 60 vCPUs (Intel Xeon).", "r²SCAN+rVV10 single point of a slab in our DFT code, 3 runs (252 atoms): 2,051 to 2,765 s each on 60 vCPUs (AMD EPYC, Intel Xeon).", "r²SCAN+rVV10 relaxation of a slab in our DFT code, 3 runs (144 to 252 atoms): 1,256 to 14,303 s each on 16 vCPUs (Intel Xeon).", "r²SCAN+rVV10 single point of a slab in our DFT code (144 atoms): 623 s on 16 vCPUs (Intel Xeon).", "r²SCAN+rVV10 relaxation of a slab in our DFT code, 3 runs (108 atoms): 251 to 443 s each on 16 vCPUs (Intel Xeon).", "r²SCAN+rVV10 single point of a slab in our DFT code, 3 runs (108 atoms): 158 to 345 s each on 16 vCPUs (Intel Xeon)."]}